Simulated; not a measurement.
{"formula": "AuSnTe", "space_group": "P2_13", "property": "orbital make-up of the electronic states", "method": {"name": "r²SCAN+rVV10, with Löwdin's projections of the states", "program": "our DFT code", "known_error": "In our tests on 61 crystals, our DFT code and VASP agreed within 0.05 eV on a centre and 1 point on a share nine times in ten, but another choice of orbitals often changes a share by 10 to 60% of itself, and typically moves a centre by 0.1 eV, or by 0.3 for an early metal's d and 0.7 for a metal's p."}, "notes": ["Our DFT code projects the states on free atoms' orbitals, made orthogonal by Löwdin's method, and our own script averages over energy, so counts and shares are approximate.", "A shell's centre is the mean energy of the middle 80% of its filled states, over all its element's atoms, and its marks are the means around their 10% and 90% points. Its count includes its share of the bonds, so a formally empty shell has one too.", "Energies are from the Fermi level, and states are counted down to −12 eV, or −17 for Sn 5s, Sn 5p, Te 5s and Te 5p. A shell may have gaps between its marks, so its centre is a mean and needn't be a level. Weight in a distant band can pull a mark far out, and the centre too.", "Densities of states are of both spins, and are converged to about 5%, except beside narrow peaks and in dips. Those at the Fermi level are averaged over about 0.1 eV, so beside a steep edge they take in its tail.", "The rest of the states lies in shells that aren't named, such as most elements' outer s, or in no orbital, as between the atoms. Most metals' empty p shells aren't projected on, so their neighbours' counts and shares take in part of that weight.", "These states are calculated without spin–orbit coupling, which would split Au 5d, Sn 5p and Te 5p."], "caution": "The crystal's structure or ground state is in some doubt; see the notes after the results.", "values": {"filled_shells": {"Au 5d": {"electrons_per_atom": 9.6, "centre_eV": -5.13, "lower_mark_eV": -6.2, "upper_mark_eV": -3.8}, "Sn 5s": {"electrons_per_atom": 1.7, "centre_eV": -6.99, "lower_mark_eV": -9.2, "upper_mark_eV": -1.7}, "Sn 5p": {"electrons_per_atom": 2.3, "centre_eV": -3.56, "lower_mark_eV": null, "upper_mark_eV": -1.0}, "Te 5s": {"electrons_per_atom": 1.9, "centre_eV": -11.59, "lower_mark_eV": -12.5, "upper_mark_eV": -6.0}, "Te 5p": {"electrons_per_atom": 4.4, "centre_eV": -3.18, "lower_mark_eV": -6.4, "upper_mark_eV": -0.8}}, "states_at_the_fermi_level_per_eV_per_atom": 0.36, "mean_states_per_eV_per_atom_in_ranges_from_the_fermi_level": {"−1.5 to 0 eV": 0.45, "−0.3 to 0 eV": 0.46, "0 to 0.3 eV": 0.22, "0 to 1.5 eV": 0.3}, "shares_at_the_fermi_level_percent": {"Te 5p": 46, "Sn 5p": 18, "Au 5d": 16, "Sn 5s": 12, "Te 5s": 2, "the rest": 6}, "states_at_the_fermi_level_per_eV_per_atom_of_its_element": {"Au 5d": 0.17, "Sn 5s": 0.13, "Sn 5p": 0.19, "Te 5s": 0.021, "Te 5p": 0.49}}, "structure": {"cell": {"a": 6.768}, "sites": [["Au", "4a", 0.259, 0.259, 0.259], ["Sn", "4a", 0.8714, 0.8714, 0.8714], ["Te", "4a", 0.6219, 0.6219, 0.6219]], "relaxed_in": "r²SCAN+rVV10", "starting_structure": "a guess, made by putting other elements into another crystal's structure, and relaxing or resizing it with learned potentials"}, "ground_state": {"method": "r²SCAN+rVV10", "program": "our DFT code", "energy_above_hull_meV_per_atom": 0, "magnetic_order": "none"}, "notes_on_the_results": {"notes": ["Part of Sn 5p lies far down, among the s bands, which pull its lower mark down to −8.2 eV, so that isn't given as a value.", "Within 1.5 eV of the Fermi level the density of states, per eV and atom and averaged over about 0.1 eV, is highest (0.83) at −1.40 eV. Within 1.5 eV of the Fermi level it is lowest (0.19) at +0.85 eV.", "The remaining notes are on the crystal's structure and ground state.", "Learned potentials relaxed some other structures of this formula and put them higher, and DFT didn't calculate them, so one may still be lower."]}, "run_times": {"this_property": ["Our DFT code, r²SCAN+rVV10 single point with density of states (12 atoms, 6×6×6 k-mesh, 10×10×10 k-mesh for the density of states): 78 s on 16 vCPUs (Intel Xeon)."]}}